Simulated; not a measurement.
{"material": "Pnma Cd₂GeAs₄(100) on C2/c SrSiO₃(10-1)", "family": "junctions of semiconductors and insulators", "design": {"substrate": "SrSiO3", "film": "Cd2GeAs4", "fit": 1}, "method": "One abrupt interface between two stoichiometric slabs in vacuum, at 0 K, with the film strained to the substrate. Indices are on the axes of each space group's standard setting. Each crystal was relaxed beforehand in r²SCAN+rVV10 in VASP. The learned potential PET-MAD ranked its faces and endings, and with D3 chose the arrangement, and but for magnetic metals and some other magnets set the film's thinning and inner displacements and each slab's far face, which DFT holds as they are. r²SCAN+rVV10 in our DFT code (PAW, 480 eV, dipole correction) relaxed up to 6 Å on each side of the interface, and the same atoms of each slab alone, for up to three pairs of endings. The values are those of the pair with the highest work of separation less the cost of its two cuts, which is the potential's less what the bare slabs gain in DFT. Band edges are those of the unstrained bulk crystals in HSE06, plus any spin–orbit shift, lined up by the atoms' potentials in each slab's middle, and followed to the interface along any field there. The spin–orbit shifts of SrSiO₃ and Cd₂GeAs₄ are from r²SCAN in VASP.", "check_against_measurements": {"summary": "The valence offsets were compared with published measurements on 103 pairs, whatever face was measured, and the conduction offsets on 40, many of them derived from measured gaps. They were 0.91 and 0.93 eV off (root mean square). Half of the valence offsets were within 0.38 eV, but 19 missed by over 1 eV, and the worst by 3.9 eV. Sorted afterwards, those with a face that is said to be made neutral by a partly filled plane, or with a warning of a field, did no better than predicting no change, and those with a gap of over 6 eV were about 1.2 eV off. The work and the dipole are unchecked. About a fifth of the library was added after this comparison: most of its magnets, ordered alloys and semimetals, every crystal of over 24 atoms, and those with Pr, Nd or a noble gas.", "properties": {"valence offset": {"bar": "missed, with a mean error in a change of 0.92 eV, against a bar of 0.35 and 1.76 for predicting no change", "least_change_taken_as_resolved": "0.95 eV"}, "conduction offset": {"bar": "missed, with a mean error in a change of 0.70 eV, against a bar of 0.35 and 1.42 for predicting no change", "least_change_taken_as_resolved": "0.95 eV"}}}, "warnings": ["Only those faces of SrSiO₃ that have small cells were tried, so it may have one of lower energy.", "Only those faces of Cd₂GeAs₄ that have small cells were tried, so it may have one of lower energy.", "Nothing tests how far the two crystals would react in time, or whether this interface could be grown. Other faces, endings or oxygen contents can give very different values."], "caution": "Some of these results are doubtful; see the notes after them.", "substrate": {"formula": "SrSiO3", "space_group": "C2/c", "lattice_lengths_A": [12.29, 7.119, 10.878], "face": "(10-1)", "cells_in_the_ending": 1, "outer_planes_before_relaxing": "O₂, Sr₂ at 1.0 Å, Si₂O₂ at 1.5 Å, O₄ at 1.7 Å", "on_the_relaxed_bare_face": "each element's outermost atom lies at a depth of 0.0 Å for O, 1.0 Å for Sr and 1.2 Å for Si", "hse06_gap_eV": 6.45, "r2scan_rvv10_gap_without_spin_orbit_coupling_eV": 5.24, "spin_orbit_coupling_included": true, "bare_ionisation_energy_eV": 8.0, "bare_electron_affinity_eV": 1.55}, "film": {"formula": "Cd2GeAs4", "space_group": "Pnma", "lattice_lengths_A": [7.23, 7.416, 12.73], "face": "(100)", "cells_in_the_ending": 1, "outer_planes_before_relaxing": "Cd₂GeAs₂, As₂ at 0.5 Å, GeAs₂ at 1.2 Å, Cd₂As₂ at 1.5 Å", "on_the_relaxed_bare_face": "each element's outermost atom lies at a depth of 0.0 Å for As, 0.3 Å for Ge and 1.0 Å for Cd", "note": "The lattice lengths are the unstrained crystal's, and the bare levels the strained film's.", "hse06_gap_eV": 0.73, "r2scan_rvv10_gap_without_spin_orbit_coupling_eV": 0.57, "spin_orbit_coupling_included": true, "bare_ionisation_energy_eV": 5.1, "bare_electron_affinity_eV": 4.37}, "fit": "1 cell of Cd₂GeAs₄(100) on 1 of SrSiO₃(10-1), with [010] along [010], in 93.2 Å² and 218 atoms; the film is strained by +2.8% and −4.0% in the plane and +0.4% along its normal", "values": {"valence_offset_eV": 3.95, "conduction_offset_eV": -1.78, "work_of_separation_J_per_m2": 0.68, "shortest_distance_across_A": 1.88, "interface_dipole_eV": 1.04, "alignment": "straddling (type I), with the lower conduction edge in Cd₂GeAs₄ and the higher valence edge in Cd₂GeAs₄"}, "standard_errors": {}, "definitions": {"valence_offset_eV": "The film's valence edge less the substrate's.", "conduction_offset_eV": "The film's conduction edge less the substrate's.", "work_of_separation_J_per_m2": "The energy to part the interface into two relaxed slabs, with the film still strained.", "shortest_distance_across_A": "The shortest distance between an atom of the substrate and one of the film.", "interface_dipole_eV": "How far joining raises the film's levels against the substrate's, from where a common vacuum level puts them."}, "search": ["the learned potential PET-MAD, with D3's dispersion, relaxed 32 placings, and has a work of separation of 0.71 J/m² for this one", "SrSiO₃ ends, before relaxing and in one cell of its face, in O₂, Sr₂ at 1.0 Å, Si₂O₂ at 1.5 Å, O₄ at 1.7 Å", "Cd₂GeAs₄ ends, before relaxing and in one cell of its face, in Cd₂GeAs₂, As₂ at 0.5 Å, GeAs₂ at 1.2 Å, Cd₂As₂ at 1.5 Å"], "other_endings": [], "bonding": "shortest distance across 1.88 Å (As–O, the film's atom first); contacts within 1.17 times their covalent radii and 0.7 Å of both atoms' shortest: As–O 1.1 per nm² at 1.88 Å, Cd–O 1.1 per nm² at 2.30 Å, Ge–Sr 1.1 per nm² at 3.05 Å, As–Sr 4.3 per nm² at 3.46–3.52 Å, Cd–Sr 1.1 per nm² at 3.94 Å", "structure": {"cell_A": [[7.119, 0.0, 0.0], [0.0, 13.089, 0.0], [0.0, 0.0, 57.6]], "symbols": "O O Sr Sr Si Si O O O O O O Sr Sr Si Si O O O O O O O O Si Si Sr Sr O O O O Sr Sr Si Si O O O O O O Sr Sr Si Si O O O O O O O O Si Si Sr Sr O O O O Sr Sr Si Si O O O O O O Sr Sr Si Si O O O O O O O O Si Si Sr Sr O O O O Sr Sr Si Si O O O O O O Sr Sr Si Si O O O O O O O O Si Si Sr Sr O O As As Cd Cd Ge As As As As Ge Cd Cd As As As As Cd Cd Ge As As As As Ge Cd Cd As As As As Cd Cd Ge As As As As Ge Cd Cd As As As As Cd Cd Ge As As As As Ge Cd Cd As As As As Cd Cd Ge As As As As Ge Cd Cd As As As As Cd Cd Ge As As As As Ge Cd Cd As As As As Cd Cd Ge As As As As Ge Cd Cd As As", "substrate_atoms": 120, "positions_from_the_learned_potential_A": [[2.65, 4.01, 6.76], [0.9, 10.55, 6.76], [1.97, 8.63, 7.75], [1.6, 2.08, 7.75], [3.2, 4.84, 7.98], [0.36, 11.38, 7.97], [5.82, 11.33, 8.2], [4.86, 4.78, 8.2], [6.6, 2.72, 8.44], [4.08, 9.27, 8.44], [2.85, 6.38, 8.31], [0.72, 12.92, 8.3], [5.45, 0.61, 9.32], [5.22, 7.15, 9.32], [4.81, 10.46, 9.18], [5.87, 3.92, 9.18], [0.96, 10.53, 9.33], [2.6, 3.99, 9.33], [0.64, 8.01, 9.93], [2.92, 1.47, 9.93], [4.05, 11.57, 10.05], [6.63, 5.03, 10.05], [4.9, 3.1, 10.29], [5.78, 9.64, 10.29], [0.3, 9.5, 10.44], [3.26, 2.95, 10.45], [1.66, 5.89, 10.75], [1.9, 12.43, 10.75], [6.48, 0.15, 11.41], [4.2, 6.7, 11.41], [0.67, 10.09, 11.87], [2.89, 3.55, 11.87], [5.4, 4.48, 12.46], [5.28, 11.02, 12.46], [6.82, 0.88, 12.79], [3.86, 7.42, 12.79], [2.21, 7.3, 12.97], [1.35, 0.75, 12.97], [3.1, 11.91, 13.13], [0.46, 5.36, 13.13], [6.44, 2.38, 13.16], [4.24, 8.92, 13.16], [1.78, 9.74, 14.0], [1.78, 3.2, 14.0], [1.19, 6.47, 14.0], [2.37, 13.02, 14.0], [4.5, 6.47, 14.0], [6.18, 13.02, 14.0], [4.24, 4.02, 14.85], [6.44, 10.56, 14.85], [0.46, 7.58, 14.88], [3.1, 1.03, 14.88], [1.35, 12.19, 15.04], [2.21, 5.64, 15.04], [3.86, 5.52, 15.22], [6.82, 12.07, 15.22], [5.28, 1.92, 15.55], [5.4, 8.46, 15.55], [2.9, 9.34, 16.16], [0.66, 2.79, 16.16], [4.22, 6.25, 16.6], [6.46, 12.8, 16.6], [1.84, 0.58, 17.21], [1.72, 7.13, 17.21], [3.26, 10.07, 17.54], [0.3, 3.52, 17.54], [5.77, 3.4, 17.72], [4.91, 9.95, 17.72], [6.66, 8.01, 17.88], [4.02, 1.47, 17.88], [2.88, 11.57, 17.92], [0.68, 5.03, 17.92], [5.34, 5.85, 18.76], [5.34, 12.39, 18.76], [4.75, 2.57, 18.76], [5.93, 9.12, 18.76], [0.94, 2.57, 18.76], [2.62, 9.12, 18.76], [0.68, 0.12, 19.6], [2.88, 6.67, 19.6], [4.02, 3.68, 19.63], [6.66, 10.23, 19.63], [4.91, 8.29, 19.79], [5.77, 1.75, 19.79], [0.3, 1.62, 19.97], [3.26, 8.17, 19.97], [1.73, 11.12, 20.3], [1.84, 4.57, 20.27], [6.45, 5.47, 20.87], [4.26, 11.99, 20.97], [0.65, 2.34, 21.36], [2.91, 8.89, 21.36], [5.47, 9.76, 21.95], [5.22, 3.19, 21.93], [6.82, 6.13, 22.26], [3.87, 12.69, 22.35], [2.23, 12.52, 22.52], [1.34, 5.98, 22.43], [3.05, 4.03, 22.68], [0.51, 10.58, 22.76], [6.48, 7.63, 22.74], [4.21, 1.09, 22.79], [1.72, 1.9, 23.51], [1.85, 8.45, 23.47], [1.23, 11.72, 23.61], [2.31, 5.16, 23.52], [4.55, 11.75, 23.57], [6.13, 5.14, 23.42], [4.26, 9.26, 24.26], [6.43, 2.7, 24.28], [0.44, 12.9, 24.32], [3.05, 6.34, 24.28], [1.28, 4.36, 24.54], [2.28, 10.92, 24.63], [3.91, 10.74, 24.71], [6.76, 4.21, 24.65], [5.15, 7.06, 24.89], [5.46, 0.64, 25.03], [4.57, 11.39, 26.06], [6.23, 4.91, 25.98], [6.42, 10.17, 50.53], [6.42, 2.9, 50.84], [4.93, 0.87, 49.9], [0.79, 0.87, 49.9], [2.86, 10.07, 50.64], [1.15, 6.79, 50.2], [4.58, 6.79, 50.2], [1.11, 11.35, 49.43], [4.62, 11.36, 49.43], [6.42, 8.0, 49.26], [4.76, 4.28, 49.18], [0.96, 4.28, 49.18], [2.86, 2.23, 48.98], [2.86, 7.99, 49.03], [6.43, 1.53, 46.94], [6.42, 8.64, 46.88], [4.77, 10.83, 46.84], [0.95, 10.83, 46.84], [2.86, 1.55, 46.69], [1.16, 4.87, 46.5], [4.57, 4.87, 46.5], [1.0, 0.26, 45.82], [4.73, 0.27, 45.81], [6.42, 3.62, 45.58], [4.5, 7.38, 45.48], [1.22, 7.39, 45.48], [2.87, 9.57, 45.43], [2.86, 3.59, 45.32], [6.42, 10.14, 43.34], [6.43, 3.02, 43.24], [4.78, 0.83, 43.18], [0.95, 0.83, 43.19], [2.86, 10.16, 43.08], [1.17, 6.81, 42.85], [4.56, 6.8, 42.85], [1.0, 11.42, 42.18], [4.73, 11.42, 42.18], [6.42, 8.07, 41.95], [4.51, 4.3, 41.85], [1.22, 4.31, 41.85], [2.86, 2.12, 41.8], [2.87, 8.09, 41.69], [6.43, 1.55, 39.72], [6.42, 8.66, 39.61], [4.78, 10.86, 39.55], [0.94, 10.85, 39.55], [2.86, 1.52, 39.46], [1.16, 4.88, 39.22], [4.56, 4.88, 39.22], [1.0, 0.26, 38.56], [4.73, 0.27, 38.56], [6.42, 3.62, 38.33], [4.5, 7.38, 38.22], [1.22, 7.39, 38.22], [2.87, 9.57, 38.17], [2.86, 3.59, 38.07], [6.42, 10.14, 36.08], [6.43, 3.02, 35.98], [4.78, 0.83, 35.93], [0.95, 0.83, 35.93], [2.86, 10.16, 35.82], [1.17, 6.81, 35.6], [4.56, 6.8, 35.59], [1.0, 11.42, 34.93], [4.73, 11.42, 34.92], [6.42, 8.07, 34.69], [4.51, 4.3, 34.6], [1.22, 4.31, 34.6], [2.86, 2.12, 34.55], [2.87, 8.09, 34.43], [6.43, 1.55, 32.46], [6.42, 8.66, 32.35], [4.78, 10.86, 32.29], [0.94, 10.85, 32.3], [2.86, 1.52, 32.2], [1.16, 4.88, 31.97], [4.56, 4.88, 31.97], [1.02, 0.27, 31.29], [4.71, 0.29, 31.27], [6.43, 3.6, 31.11], [4.53, 7.38, 30.93], [1.22, 7.38, 30.99], [2.86, 9.6, 30.92], [2.86, 3.6, 30.82], [6.42, 10.28, 28.87], [6.54, 2.97, 28.82], [4.44, 1.26, 28.75], [1.18, 0.9, 28.62], [2.69, 10.22, 28.58], [1.08, 6.91, 28.4], [4.7, 6.92, 28.33], [0.93, 11.52, 27.56], [4.61, 11.57, 27.9], [6.51, 8.32, 27.31], [4.6, 4.33, 27.48], [1.31, 4.39, 27.53], [2.91, 2.27, 26.8], [2.85, 8.12, 27.3]], "relaxed_positions_A": [[2.65, 4.01, 6.76], [0.9, 10.55, 6.76], [1.97, 8.63, 7.75], [1.6, 2.08, 7.75], [3.2, 4.84, 7.98], [0.36, 11.38, 7.97], [5.82, 11.33, 8.2], [4.86, 4.78, 8.2], [6.6, 2.72, 8.44], [4.08, 9.27, 8.44], [2.85, 6.38, 8.31], [0.72, 12.92, 8.3], [5.45, 0.61, 9.32], [5.22, 7.15, 9.32], [4.81, 10.46, 9.18], [5.87, 3.92, 9.18], [0.96, 10.53, 9.33], [2.6, 3.99, 9.33], [0.64, 8.01, 9.93], [2.92, 1.47, 9.93], [4.05, 11.57, 10.05], [6.63, 5.03, 10.05], [4.9, 3.1, 10.29], [5.78, 9.64, 10.29], [0.3, 9.5, 10.44], [3.26, 2.95, 10.45], [1.66, 5.89, 10.75], [1.9, 12.43, 10.75], [6.48, 0.15, 11.41], [4.2, 6.7, 11.41], [0.67, 10.09, 11.87], [2.89, 3.55, 11.87], [5.4, 4.48, 12.46], [5.28, 11.02, 12.46], [6.82, 0.88, 12.79], [3.86, 7.42, 12.79], [2.21, 7.3, 12.97], [1.35, 0.75, 12.97], [3.1, 11.91, 13.13], [0.46, 5.36, 13.13], [6.44, 2.38, 13.16], [4.24, 8.92, 13.16], [1.78, 9.74, 14.0], [1.78, 3.2, 14.0], [1.19, 6.47, 14.0], [2.37, 13.02, 14.0], [4.5, 6.47, 14.0], [6.18, 13.02, 14.0], [4.24, 4.02, 14.85], [6.44, 10.56, 14.85], [0.46, 7.58, 14.88], [3.1, 1.03, 14.88], [1.35, 12.19, 15.04], [2.21, 5.64, 15.04], [3.86, 5.52, 15.22], [6.82, 12.07, 15.22], [5.28, 1.92, 15.55], [5.4, 8.46, 15.55], [2.9, 9.34, 16.16], [0.66, 2.79, 16.16], [4.22, 6.25, 16.6], [6.46, 12.8, 16.6], [1.84, 0.58, 17.21], [1.72, 7.13, 17.21], [3.26, 10.07, 17.54], [0.3, 3.52, 17.54], [5.77, 3.4, 17.72], [4.91, 9.95, 17.72], [6.66, 8.01, 17.88], [4.02, 1.47, 17.88], [2.88, 11.57, 17.92], [0.68, 5.03, 17.92], [5.34, 5.85, 18.76], [5.34, 12.39, 18.76], [4.75, 2.57, 18.76], [5.93, 9.12, 18.76], [0.94, 2.57, 18.76], [2.62, 9.12, 18.76], [0.68, 0.12, 19.6], [2.88, 6.67, 19.6], [4.02, 3.68, 19.63], [6.66, 10.23, 19.63], [4.91, 8.29, 19.79], [5.77, 1.75, 19.79], [0.3, 1.62, 19.97], [3.26, 8.17, 19.97], [1.73, 11.12, 20.33], [1.84, 4.56, 20.3], [6.45, 5.47, 20.85], [4.27, 12.01, 20.95], [0.66, 2.35, 21.35], [2.9, 8.89, 21.35], [5.46, 9.77, 21.96], [5.23, 3.2, 21.95], [6.81, 6.14, 22.24], [3.89, 12.7, 22.33], [2.24, 12.53, 22.49], [1.33, 5.99, 22.42], [3.05, 4.05, 22.66], [0.52, 10.59, 22.72], [6.47, 7.64, 22.7], [4.22, 1.11, 22.77], [1.73, 1.92, 23.51], [1.84, 8.47, 23.5], [1.23, 11.74, 23.58], [2.31, 5.18, 23.51], [4.56, 11.76, 23.54], [6.14, 5.15, 23.4], [4.26, 9.26, 24.24], [6.44, 2.71, 24.26], [0.44, 12.92, 24.27], [3.06, 6.36, 24.24], [1.28, 4.39, 24.53], [2.29, 10.93, 24.59], [3.91, 10.75, 24.69], [6.76, 4.22, 24.65], [5.16, 7.07, 24.9], [5.49, 0.65, 25.05], [4.56, 11.4, 26.03], [6.21, 4.9, 25.97], [6.42, 10.17, 50.54], [6.42, 2.9, 50.85], [4.93, 0.87, 49.91], [0.78, 0.87, 49.9], [2.86, 10.08, 50.65], [1.15, 6.79, 50.21], [4.57, 6.79, 50.21], [1.11, 11.36, 49.44], [4.61, 11.36, 49.43], [6.42, 8.01, 49.26], [4.76, 4.29, 49.18], [0.96, 4.28, 49.18], [2.86, 2.24, 48.99], [2.86, 7.99, 49.03], [6.42, 1.54, 46.95], [6.42, 8.64, 46.89], [4.77, 10.84, 46.85], [0.95, 10.83, 46.85], [2.86, 1.55, 46.7], [1.15, 4.87, 46.5], [4.57, 4.87, 46.5], [1.0, 0.27, 45.82], [4.72, 0.27, 45.82], [6.42, 3.62, 45.59], [4.5, 7.39, 45.48], [1.22, 7.39, 45.49], [2.86, 9.58, 45.43], [2.86, 3.6, 45.33], [6.42, 10.14, 43.35], [6.43, 3.03, 43.24], [4.78, 0.84, 43.19], [0.94, 0.84, 43.19], [2.86, 10.17, 43.09], [1.16, 6.81, 42.86], [4.56, 6.81, 42.86], [1.0, 11.42, 42.19], [4.72, 11.43, 42.19], [6.42, 8.07, 41.95], [4.51, 4.3, 41.86], [1.22, 4.31, 41.86], [2.86, 2.12, 41.81], [2.86, 8.1, 41.69], [6.42, 1.55, 39.72], [6.42, 8.66, 39.61], [4.78, 10.86, 39.56], [0.94, 10.85, 39.56], [2.86, 1.53, 39.46], [1.16, 4.88, 39.23], [4.56, 4.89, 39.23], [1.0, 0.27, 38.56], [4.72, 0.27, 38.56], [6.42, 3.62, 38.33], [4.5, 7.39, 38.23], [1.22, 7.39, 38.23], [2.86, 9.58, 38.18], [2.86, 3.6, 38.07], [6.42, 10.14, 36.09], [6.43, 3.03, 35.99], [4.78, 0.84, 35.93], [0.94, 0.84, 35.93], [2.86, 10.17, 35.83], [1.16, 6.81, 35.6], [4.56, 6.81, 35.6], [1.0, 11.42, 34.93], [4.72, 11.43, 34.93], [6.42, 8.07, 34.7], [4.51, 4.3, 34.6], [1.22, 4.31, 34.6], [2.86, 2.12, 34.55], [2.86, 8.1, 34.44], [6.42, 1.55, 32.47], [6.42, 8.66, 32.35], [4.78, 10.86, 32.3], [0.94, 10.85, 32.3], [2.86, 1.53, 32.21], [1.16, 4.88, 31.97], [4.56, 4.89, 31.97], [1.0, 0.29, 31.29], [4.73, 0.29, 31.27], [6.43, 3.61, 31.11], [4.5, 7.39, 30.95], [1.26, 7.39, 31.02], [2.86, 9.64, 30.91], [2.86, 3.61, 30.84], [6.43, 10.3, 28.88], [6.52, 3.02, 28.79], [4.39, 1.31, 28.78], [1.13, 0.89, 28.61], [2.69, 10.25, 28.58], [1.11, 6.93, 28.4], [4.67, 6.96, 28.32], [0.92, 11.52, 27.52], [4.63, 11.59, 27.9], [6.52, 8.34, 27.32], [4.56, 4.38, 27.48], [1.35, 4.41, 27.56], [2.9, 2.29, 26.78], [2.84, 8.16, 27.26]], "largest_force_eV_per_A": 0.046}, "notes_on_the_results": {"warnings": ["Alone, the slab of Cd₂GeAs₄ has states deep in its gap, as a face that isn't fully reconstructed does. Its bare levels, the dipole and the work may therefore be far from a real surface's, and so may the line-up where the crystals hardly bond.", "The comparison with measurements had no search of the whole zone, and took every spin–orbit shift from r²SCAN, so it doesn't test how the edges of Cd₂GeAs₄ are found here."]}, "run_times": ["structure search with the learned potential PET-MAD and D3 (218 atoms): 746 s on 16 vCPUs (AMD EPYC).", "r²SCAN+rVV10 potentials and edges of a bulk crystal in our DFT code, 2 runs (28 to 30 atoms): 16 to 20 s each on 16 vCPUs (AMD EPYC).", "HSE06 band edges of a bulk crystal in our DFT code, 2 runs (28 to 30 atoms): 9 to 53 s each on 60 vCPUs (AMD EPYC).", "r²SCAN+rVV10 relaxation of a slab in our DFT code, 3 runs (98 to 218 atoms): 103 to 1,421 s each on 16 vCPUs (Intel Xeon).", "r²SCAN+rVV10 single point of a slab in our DFT code, 3 runs (98 to 218 atoms): 88 to 614 s each on 16 vCPUs (AMD EPYC, Intel Xeon).", "HSE06 band edges of SrSiO₃, at listed points and over the zone, in our DFT code (30 atoms): 30 s on 16 vCPUs (AMD EPYC).", "HSE06 band edges of Cd₂GeAs₄, at listed points and over the zone, in our DFT code (28 atoms): 30 s on 16 vCPUs (AMD EPYC)."]}